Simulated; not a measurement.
{"formula": "LuRu3O9", "space_group": "P2_1/m", "property": "magnetic ground state among collinear orders", "method": {"name": "r²SCAN", "program": "dft", "known_error": "On insulators without a U in our tests, it told rightly whether a magnet has a net moment or is an antiferromagnet in 124 of 135, missed measured ordered moments by 0.4 μB on average, and gave an order to 9 of 22 that really have none. Its competing phases and elements may have used one too. Put on one zero, their energies agreed within 0.13 meV per atom in nine of ten, but about one magnetic run in fifty ended in another state."}, "notes": ["The moments are spins alone, and a site's is that within a sphere whose radius is about 0.4 of its atom's shortest bond. That holds only a third to three quarters of a 4d or 5d ion's spin.", "A label such as Ru1 counts that element's sites, in the structure's order."], "caution": "Some of these results are doubtful; see the notes after them.", "structure": {"cell": {"a": 5.101, "b": 7.23, "c": 7.981, "beta": 94.18}, "sites": [["Lu", "2e", 0.0343, 0.25, 0.4319], ["Ru", "2a", 0, 0, 0], ["Ru", "4f", 0.4633, 0.0045, 0.6939], ["O", "2e", 0.11, 0.25, 0.9848], ["O", "2e", 0.3237, 0.25, 0.6601], ["O", "2e", 0.4065, 0.25, 0.305], ["O", "4f", 0.1467, 0.5676, 0.7864], ["O", "4f", 0.2552, 0.5437, 0.4694], ["O", "4f", 0.3222, 0.5603, 0.1203]], "relaxed_in": "r²SCAN", "starting_structure": "a guess, made by putting other elements into another crystal's structure, and relaxing or resizing it with learned potentials"}, "values": {"magnetic_order": "antiferromagnetic", "kind_of_order_is_decided_in_this_method": true, "net_moment_μB_per_formula_unit": 0.0, "site_moments_μB": {"Ru1": [0.98, -0.98], "Ru2": [1.18, -1.18], "O4": [0.1, -0.1], "O6": [0.2, -0.2]}, "list_of_orders": [{"order": "the ground state's order (spins opposed in all of the Ru2–Ru2 pairs at 3.13 Å, all of the Ru1–Ru2 pairs at 3.53 Å, all of the Ru2–Ru2 pairs at 3.57 Å and all of the Ru1–Ru1 pairs at 3.62 Å)", "energy_meV_per_magnetic_atom": -41}, {"order": "spins opposed in none of the Ru2–Ru2 pairs at 3.13 Å, all of the Ru1–Ru2 pairs at 3.53 Å, all of the Ru2–Ru2 pairs at 3.57 Å and all of the Ru1–Ru1 pairs at 3.62 Å", "energy_meV_per_magnetic_atom": -34}, {"order": "spins opposed in all of the Ru2–Ru2 pairs at 3.13 Å, half of the Ru1–Ru2 pairs at 3.53 Å, all of the Ru2–Ru2 pairs at 3.57 Å and all of the Ru1–Ru1 pairs at 3.62 Å", "energy_meV_per_magnetic_atom": -18.9}, {"order": "spins opposed in none of the Ru2–Ru2 pairs at 3.13 Å, all of the Ru1–Ru2 pairs at 3.53 Å, none of the Ru2–Ru2 pairs at 3.57 Å and none of the Ru1–Ru1 pairs at 3.62 Å", "energy_meV_per_magnetic_atom": 0}]}, "ground_state": {"method": "r²SCAN", "program": "dft", "energy_above_hull_meV_per_atom": 0}, "notes_on_the_results": {"notes": ["By their coarse meshes of k-points, the list's energies can be several meV off.", "Spins are opposed in all of the Ru2–Ru2 pairs at 3.15 Å and in all of the Ru1–Ru2 pairs at 3.53 Å. The pairs that O bridges at over 140° are Ru–O–Ru at 3.53 to 3.68 Å (140 to 144°), all opposed.", "This is the lowest state found from 27 collinear starts. The list's distances and energies, per Ru, are from rougher runs with fewer k-points, on the structure relaxed from parallel spins. With the two compared states relaxed and with the full k-points, this state lies 45 meV per Ru below the state that parallel spins led to. Some spins of a parallel start turned over by themselves, so there is no relaxed parallel state to compare with. The list leaves out further states, from −14.3 up. In the list, the state at 0 is a metal.", "Without a U, the gap in r²SCAN of a compound with moments on an open d shell can be several times too narrow.", "The ground state leaves out spin–orbit coupling, which is strong on Ru, and can change or remove the moments, and with them the order and any gap."]}}